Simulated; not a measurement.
{"series": "Adsorption of the compounds MCl4 on Ge(100)-(2×1), with one Cl on each dimer atom, beyond DFT", "what_changes": "the central atom M", "about": "These values are gathered from the members' own records, and the series may have further members that aren't given here. A pair of members is compared in the methods that have both. The methods disagree on it if two put it in opposite orders, each by more than any stated margin, and it's otherwise too close to tell if one is within that margin. Signs are counted likewise. A percentage is null where the mean size is within the margin. Agreement between methods doesn't show that they're right.", "quantities": [{"quantity": "adsorption energy, in eV", "methods_and_checks": ["Plane-wave PAW DFT, with one adsorbate in a periodic slab's cell. A learned potential proposed the poses, r²SCAN+rVV10 relaxed the best, and the other functionals took its lowest structure, which they relaxed again on metals and left as it was elsewhere, so another form may be lower in them. Each value is for the lowest structure found in which the adsorbate stays whole, counted from the clean slab and the free adsorbate, and is negative for binding. A member that reacted in every start, or in effect in its lowest structure, is missing. Reactions weren't searched for and no barrier was calculated, so a member with no remark on a lower product may be only metastable too. Members can also differ in their cell, as each one's coverage shows, and unlike surfaces in their slab's thickness and in how fully they're ended. The methods beyond DFT are single points on r²SCAN+rVV10's structures. The RPA takes the whole slab and PBEsol's orbitals, and rSE adds renormalised single excitations. A CCSD(T)-corrected value is RPA+rSE's on the slab, or failing that r²SCAN+rVV10's, plus CCSD(T)'s difference from it on a capped cluster."], "members": [{"member": "SiCl4", "note": "0.8 per nm²; no bond to the surface; in r²SCAN+rVV10 its class is unchecked against measurements; in RPA+rSE its class is unchecked against measurements", "RPA+rSE": -0.28, "RPA": -0.23, "r²SCAN+rVV10": -0.27, "rev-vdW-DF2": -0.24, "RPBE-D3": -0.25, "HSE06-D3": -0.35, "ωB97M-V": -0.31}, {"member": "TiCl4", "note": "0.8 per nm²; no bond to the surface; in r²SCAN+rVV10 its class is unchecked against measurements; in RPA+rSE its class is unchecked against measurements", "RPA+rSE": -0.33, "RPA": -0.27, "r²SCAN+rVV10": -0.3, "rev-vdW-DF2": -0.26, "RPBE-D3": -0.28, "HSE06-D3": -0.4, "ωB97M-V": -0.33}, {"member": "HfCl4", "note": "0.8 per nm²; Hf bonded to the surface's Cl at 2.96 Å, reaching below the outermost atoms; in r²SCAN+rVV10 its class is unchecked against measurements; in RPA+rSE its class is unchecked against measurements; a value beyond DFT has a doubt", "RPA+rSE": -0.61, "RPA": -0.32, "r²SCAN+rVV10": -0.4, "rev-vdW-DF2": -0.25, "RPBE-D3": -0.03, "HSE06-D3": -0.52, "ωB97M-V": -0.56}], "agreement": {"margin": 0.05, "all methods": {"on_each_member's_sign": {"agree": 2, "disagree": 0, "too_close_to_tell": 1}, "on_each_pair's_order": {"agree": 0, "disagree": 2, "too_close_to_tell": 1}}, "RPA against RPA+rSE": {"on_each_member's_sign": {"agree": 3, "disagree": 0}, "on_each_pair's_order": {"agree": 1, "disagree": 0, "too_close_to_tell": 2}, "mean_difference": 0.133, "mean_absolute_difference_as_percent_of_the_mean_size": 32.8, "mean_absolute_difference_in_changes_between_members_as_percent_of_their_mean_size": 72.7}, "r²SCAN+rVV10 against RPA+rSE": {"on_each_member's_sign": {"agree": 3, "disagree": 0}, "on_each_pair's_order": {"agree": 2, "disagree": 0, "too_close_to_tell": 1}, "mean_difference": 0.0833, "mean_absolute_difference_as_percent_of_the_mean_size": 20.5, "mean_absolute_difference_in_changes_between_members_as_percent_of_their_mean_size": 60.6}, "rev-vdW-DF2 against RPA+rSE": {"on_each_member's_sign": {"agree": 3, "disagree": 0}, "on_each_pair's_order": {"agree": 0, "disagree": 0, "too_close_to_tell": 3}, "mean_difference": 0.157, "mean_absolute_difference_as_percent_of_the_mean_size": 38.5, "mean_absolute_difference_in_changes_between_members_as_percent_of_their_mean_size": 97.0}, "RPBE-D3 against RPA+rSE": {"on_each_member's_sign": {"agree": 2, "disagree": 0, "too_close_to_tell": 1}, "on_each_pair's_order": {"agree": 0, "disagree": 2, "too_close_to_tell": 1}, "mean_difference": 0.22, "mean_absolute_difference_as_percent_of_the_mean_size": 54.1, "mean_absolute_difference_in_changes_between_members_as_percent_of_their_mean_size": 166.7}, "HSE06-D3 against RPA+rSE": {"on_each_member's_sign": {"agree": 3, "disagree": 0}, "on_each_pair's_order": {"agree": 2, "disagree": 0, "too_close_to_tell": 1}, "mean_difference": -0.0167, "mean_absolute_difference_as_percent_of_the_mean_size": 18.9, "mean_absolute_difference_in_changes_between_members_as_percent_of_their_mean_size": 48.5}, "ωB97M-V against RPA+rSE": {"on_each_member's_sign": {"agree": 3, "disagree": 0}, "on_each_pair's_order": {"agree": 2, "disagree": 0, "too_close_to_tell": 1}, "mean_difference": 0.00667, "mean_absolute_difference_as_percent_of_the_mean_size": 6.6, "mean_absolute_difference_in_changes_between_members_as_percent_of_their_mean_size": 24.2}}}]}